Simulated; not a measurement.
{"formula": "Ti8NiPd3", "space_group": "P4/mmm", "property": "orbital make-up of the electronic states", "method": {"name": "r²SCAN, with Löwdin's projections of the states", "program": "our DFT code", "known_error": "In our tests on 61 crystals, our DFT code and VASP agreed within 0.05 eV on a centre and 1 point on a share nine times in ten, but another choice of orbitals often changes a share by 10 to 60% of itself, and typically moves a centre by 0.1 eV, or by 0.3 for an early metal's d and 0.7 for a metal's p."}, "notes": ["Our DFT code projects the states on free atoms' orbitals, made orthogonal by Löwdin's method, and our own script averages over energy, so counts and shares are approximate.", "A shell's centre is the mean energy of the middle 80% of its filled states, over all its element's atoms, and its marks are the means around their 10% and 90% points. Its count includes its share of the bonds, so a formally empty shell has one too.", "Energies are from the Fermi level, and states are counted down to −12 eV, or −17 for Ti 3d. A shell may have gaps between its marks, so its centre is a mean and needn't be a level. Weight in a distant band can pull a mark far out, and the centre too.", "Densities of states are of both spins, and are converged to about 5%, except beside narrow peaks and in dips. Those at the Fermi level are averaged over about 0.1 eV, so beside a steep edge they take in its tail.", "The rest of the states lies in shells that aren't named, such as most elements' outer s, or in no orbital, as between the atoms. Most metals' empty p shells aren't projected on, so their neighbours' counts and shares take in part of that weight."], "structure": {"cell": {"a": 3.07, "c": 19.826}, "sites": [["Ti", "2g", 0, 0, 0.1619], ["Ti", "2g", 0, 0, 0.3291], ["Ti", "2h", 0.5, 0.5, 0.0745], ["Ti", "2h", 0.5, 0.5, 0.4165], ["Ni", "1a", 0, 0, 0], ["Pd", "1b", 0, 0, 0.5], ["Pd", "2h", 0.5, 0.5, 0.2457]], "relaxed_in": "r²SCAN", "starting_structure": "a guess, made by putting other elements into another crystal's structure, and relaxing or resizing it with learned potentials"}, "values": {"filled_shells": {"Ti 3d": {"electrons_per_atom": 2.9, "centre_eV": -1.54, "lower_mark_eV": -4.1, "upper_mark_eV": -0.4}, "Ni 3d": {"electrons_per_atom": 8.8, "centre_eV": -2.46, "lower_mark_eV": -3.3, "upper_mark_eV": -1.1}, "Pd 4d": {"electrons_per_atom": 9.2, "centre_eV": -4.09, "lower_mark_eV": -5.0, "upper_mark_eV": -2.6}}, "states_at_the_fermi_level_per_eV_per_atom": 0.61, "mean_states_per_eV_per_atom_in_ranges_from_the_fermi_level": {"−1.5 to 0 eV": 1.09, "−0.3 to 0 eV": 0.66, "0 to 0.3 eV": 0.67, "0 to 1.5 eV": 1.37}, "shares_at_the_fermi_level_percent": {"Ti 3d": 69, "Pd 4d": 9, "Ni 3d": 6, "the rest": 17}, "states_at_the_fermi_level_per_eV_per_atom_of_its_element": {"Ti 3d": 0.62, "Ni 3d": 0.4, "Pd 4d": 0.21}}, "ground_state": {"method": "r²SCAN", "program": "our DFT code", "energy_above_hull_meV_per_atom": 3, "magnetic_order": "none"}, "notes_on_the_results": {"notes": ["Within 1.5 eV of the Fermi level the density of states, per eV and atom and averaged over about 0.1 eV, is highest (2.22) at −0.90 eV. It stays above half of that from −1.18 to −0.63 eV. Within 1.5 eV of the Fermi level it is lowest (0.61) at the Fermi level."]}, "run_times": {"this_property": ["Our DFT code, r²SCAN single point with density of states (12 atoms, 432 k-points, 1,764-point k-mesh for the density of states): 27 s on 16 vCPUs (AMD EPYC)."]}}